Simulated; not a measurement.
{"series": "A film of polar (Pca2₁) Hf₀.₅Zr₀.₅O₂ (001), 8 cation planes thick, at the polar bulk's lattice, between Ta(110) electrodes, polarised upwards, with one O moved from the film's outermost layer into the electrode", "what_changes": "the defect's depth, from the bottom", "about": "These values are gathered from the members' own records, and the series may have further members that aren't given here. A pair of members is compared in the methods that have both. The methods disagree on it if two put it in opposite orders, each by more than any stated margin, and it's otherwise too close to tell if one is within that margin. Signs are counted likewise. A percentage is null where the mean size is within the margin. Agreement between methods doesn't show that they're right.", "quantities": [{"quantity": "the energy to make the defect, in eV", "methods_and_checks": ["Each is a shorted, periodic stack at 0 K, relaxed in r²SCAN+rVV10 in VASP from one domain, with interfaces that the learned potential PET-MAD proposed. The other methods are single points on that structure. The electrodes are strained onto the film, by amounts and in cells that can differ between members. An alloy is one ordered arrangement. A stack with an electrode of pure Fe, Co or Ni has collinear spin, and any other has no spin, even if it's magnetic. A defect can trade electrons with the electrodes, and a charged one is then a sheet of charge, which can cost more than a dilute one would. Against measurements of which electrode takes more oxygen from Hf₀.₅Zr₀.₅O₂, three of four pairs are in the right order, which just misses our mark. TiN rightly comes before RuO₂, Mo and Pt, but W wrongly comes after Pt, by 0.3 eV (9%). Faces of nearly the same energy can have very different barriers, and the search can miss a lower one. Between HfO₂, Hf₀.₅Zr₀.₅O₂ and ZrO₂ on one electrode, beyond the usual shift between those films, 30% of the barriers differed by over 0.25 eV (14% of their mean), and the worst by 2.5 eV, which can reverse the change on switching. So such a difference may come from the face that was found, and not from the film or electrode."], "members": [{"member": "at the bottom face", "note": "There is one in 79 Å², and the emptied site is -1.4 Å above the bottom cation plane and the atom is -3.8 Å above the bottom cation plane.", "r²SCAN+rVV10": 0.88, "PBEsol": 0.89, "LDA": 0.83, "RPBE": 1.13}, {"member": "at the top face", "note": "There is one in 79 Å², and the emptied site is 18.0 Å above the bottom cation plane and the atom is 21.3 Å above the bottom cation plane.", "r²SCAN+rVV10": 1.08, "PBEsol": 0.91, "LDA": 0.7, "RPBE": 1.42}], "agreement": {"margin": 0.05, "all methods": {"on_each_member's_sign": {"agree": 2, "disagree": 0}, "on_each_pair's_order": {"agree": 0, "disagree": 1}}, "PBEsol against r²SCAN+rVV10": {"on_each_member's_sign": {"agree": 2, "disagree": 0}, "on_each_pair's_order": {"agree": 0, "disagree": 0, "too_close_to_tell": 1}, "mean_difference": -0.08, "mean_absolute_difference_as_percent_of_the_mean_size": 9.2, "mean_absolute_difference_in_changes_between_members_as_percent_of_their_mean_size": 90.0}, "LDA against r²SCAN+rVV10": {"on_each_member's_sign": {"agree": 2, "disagree": 0}, "on_each_pair's_order": {"agree": 0, "disagree": 1}, "mean_difference": -0.215, "mean_absolute_difference_as_percent_of_the_mean_size": 21.9, "mean_absolute_difference_in_changes_between_members_as_percent_of_their_mean_size": 165.0}, "RPBE against r²SCAN+rVV10": {"on_each_member's_sign": {"agree": 2, "disagree": 0}, "on_each_pair's_order": {"agree": 1, "disagree": 0}, "mean_difference": 0.295, "mean_absolute_difference_as_percent_of_the_mean_size": 30.1, "mean_absolute_difference_in_changes_between_members_as_percent_of_their_mean_size": 45.0}}}]}